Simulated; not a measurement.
{"property": "nucleation of a metal on a surface: a small cluster, flat against heaped", "metal": "Pt", "atoms": 3, "substrate": "monolayer WS₂", "series": ["Pt clusters on monolayer WS₂, by the number of atoms", "Clusters of 3 atoms on monolayer WS₂, by the metal", "Clusters of 3 Pt atoms, by the substrate"], "slab": "It's one free-standing layer. Its cell has 48 atoms.", "method": "Plane-wave PAW DFT, with a dipole correction, a 2×2 k-mesh and 0.03 eV of Gaussian smearing, from which the energies are extrapolated to none. r²SCAN+rVV10 (cutoff 570 eV) chose the structures. PBEsol (420 eV) and rev-vdW-DF2 (420 eV) relaxed those again wherever they give a value, with no wider search. Each of these has its own lattice constant. In the DFT code each final energy had a search for lower electronic states with collinear spins, which doesn't try every magnetic order. There is no spin–orbit, zero-point or thermal term, and no vibrations were calculated. The free atom is in each method's lowest state, which needn't be the real atom's.", "search": "The learned potentials PET-MAD-S v1.6.0 and PET-OMat-S v1.0.0 (with D3) and a third one relaxed 370 random, grown and altered starts, and any that split or came within 4.3 Å of its periodic image was dropped. r²SCAN+rVV10 at 450 eV on a 1×1 k-mesh shifted off Γ began to relax 18 of their low structures, and went on with 5, of which 3 had the full settings. A potential also chose some of the relaxations' steps, but every structure here ends on DFT's own forces (at most 0.06 eV/Å, or 0.08 in the other relaxed methods).", "definitions": "A cluster is heaped if an atom sits on top of others, or stands over 1.2 Å above one and clearly further from the slab, so an upright one counts. Any other is called flat, and can be tilted, puckered or even three-dimensional. Either may be a saddle. One under which a bond of the slab has parted counts apart, as reacted. Reactions, alloying and defects weren't searched for. But for their difference, the energies are of the lower of flat and heaped, and a positive binding is a gain.", "known_errors": "This method missed our own marks against measurements. In r²SCAN+rVV10, dimers' binding on metals had a median error of 47% (0.09 eV; always guessing the measured median gives 34%), too strong in 6 of 14, with the right sign in 10 of 11 changes over 0.1 eV. Lone atoms' binding, nearly all on metals, had a median error of 26% (0.53 eV; always guessing the measured median gives 15%), too strong in 21 of 26, with the right sign in 48 of 62 changes over 0.1 eV. Whether the flat cluster of six is the lower gave the observed wetting in 50 of 59 pairs, and wrongly said 'wets' in 9 and 'does not wet' in 0, while guessing that metals alone are wetted gets 50. No nitride, silica or passivated face was among these. A search of twice the effort from another seed, on 25 random pairs of this sort, ended over 0.1 eV lower for 8 of 129 structures and as much higher for 1 (by at most 1.2 eV, or 11% of that one's binding against free atoms). It found 6 forms that the first hadn't, and missed 3. With a denser mesh (and a metal one layer thicker) or a wider sheet, the binding per atom of 12 clusters of four against free atoms moved by at most 0.09 eV (2%). Heaped less flat moved by at most 0.11 eV (10% of its mean size), but for one case whose new search missed the lowest heap, by 2.0 eV.", "doubts": ["Some of these results are doubtful; see the notes after them."], "energies_eV": {"heaped less flat, for the whole cluster (positive if flat is lower)": {"r²SCAN+rVV10": -0.67, "PBEsol": -0.71, "rev-vdW-DF2": -0.76}, "binding per atom, against lone adatoms": {"r²SCAN+rVV10": 0.8, "PBEsol": 0.56, "rev-vdW-DF2": 0.76}, "binding of the last atom, against a lone adatom": {"r²SCAN+rVV10": 1.86, "PBEsol": 1.36, "rev-vdW-DF2": 1.77}, "energy per atom over the bulk metal": {"r²SCAN+rVV10": 2.52, "PBEsol": 2.53, "rev-vdW-DF2": 2.35}, "binding per atom, against free atoms": {"r²SCAN+rVV10": 3.59, "PBEsol": 3.88, "rev-vdW-DF2": 3.55}}, "agreement_on_the_sign": {"heaped less flat, for the whole cluster (positive if flat is lower)": "all 3 methods agree", "binding per atom, against lone adatoms": "all 3 methods agree"}, "structures_in_r²SCAN+rVV10": {"surface_cell_ang": [[12.68, 0.0], [6.34, 10.98]], "flat": {"shape": "planar", "raised_atoms": 0, "distances_between_neighbours_ang": [2.54, 2.59, 2.59], "each_atom's_nearest_in_the_slab_ang": ["S 2.18", "S 2.29", "S 2.18"], "heights_over_the_clean_slab's_highest_atom_but_H_ang": [2.05, 2.28, 2.05], "largest_move_of_a_slab_atom_but_H_ang": 0.06, "bader_charge_e": -0.02, "atoms'_Hirshfeld_moments_muB": [0.5, 0.8, 0.5], "moment_of_the_cell_muB": 2.0, "highest_filled_and_lowest_empty_level_on_the_mesh_from_the_vacuum_eV": [-5.15, -4.5], "binding_within_the_cluster_lifted_off_and_frozen_eV": 7.13, "binding_of_that_frozen_cluster_to_the_slab_eV": 2.96, "distance_to_its_periodic_image_ang": 10.1, "atoms_from_its_middle_ang": ["Pt 0.01 -1.47 -0.08", "Pt -1.30 0.75 0.15", "Pt 1.28 0.73 -0.08"], "nearest_slab_atoms_ang": ["S 0.43 -2.13 -2.11", "S 2.05 0.69 -2.11", "S -1.21 0.70 -2.13"]}, "heaped": {"shape": "planar", "raised_atoms": 1, "distances_between_neighbours_ang": [2.44, 2.46, 2.46], "each_atom's_nearest_in_the_slab_ang": ["S 4.61", "S 2.22", "S 2.22"], "heights_over_the_clean_slab's_highest_atom_but_H_ang": [4.3, 2.16, 2.16], "largest_move_of_a_slab_atom_but_H_ang": 0.03, "bader_charge_e": 0.0, "atoms'_Hirshfeld_moments_muB": [0.0, 0.0, 0.0], "moment_of_the_cell_muB": 0.0, "highest_filled_and_lowest_empty_level_on_the_mesh_from_the_vacuum_eV": [-5.18, -4.8], "binding_within_the_cluster_lifted_off_and_frozen_eV": 7.44, "binding_of_that_frozen_cluster_to_the_slab_eV": 3.31, "distance_to_its_periodic_image_ang": 10.2, "atoms_from_its_middle_ang": ["Pt 0.00 0.00 1.43", "Pt -1.22 0.00 -0.71", "Pt 1.22 0.00 -0.71"], "nearest_slab_atoms_ang": ["S 1.60 0.03 -2.90", "S -1.60 0.03 -2.90"]}}, "lone_adatom": {"binding_against_the_free_atom_eV": {"r²SCAN+rVV10": 2.79, "PBEsol": 3.33, "rev-vdW-DF2": 2.79}, "in_r²SCAN+rVV10": {"each_atom's_nearest_in_the_slab_ang": ["S 2.28, S 2.28, S 2.28"], "heights_over_the_clean_slab's_highest_atom_but_H_ang": [1.21], "largest_move_of_a_slab_atom_but_H_ang": 0.16, "bader_charge_e": 0.05, "atoms'_Hirshfeld_moments_muB": [0.0], "moment_of_the_cell_muB": 0.0, "highest_filled_and_lowest_empty_level_on_the_mesh_from_the_vacuum_eV": [-5.6, -3.89]}}, "free_atom's_unpaired_electrons": {"r²SCAN+rVV10": 2.0, "PBEsol": 2.0, "rev-vdW-DF2": 2.0, "HSE06+D3(BJ)": 2.0}, "bulk_metal_cohesive_energy_eV": {"r²SCAN+rVV10": 6.11, "PBEsol": 6.41, "rev-vdW-DF2": 5.9}, "clean_slab_in_r²SCAN+rVV10": {"band_edges_from_the_vacuum_on_a_3x3_mesh_through_Gamma_eV": [-5.95, -3.98]}, "other_runs": "Those of the lone adatom, the clean slab and the other references are in this pair's record of two atoms, and each smaller cluster's in its own.", "notes_on_the_results": {"doubts": ["The program questioned the state or energy of the free atom in PBEsol (fractionally_occupied_shell) and the free atom in rev-vdW-DF2 (fractionally_occupied_shell)."]}, "run_times": ["relaxations with a learned potential, and not DFT, 4 runs (51 atoms): 1 to 8 s each on one shared H100.", "search for a cluster's structures on the learned potential PET-MAD-S v1.6.0 (51 atoms): 160 s on 8 vCPUs (Intel Xeon).", "search for a cluster's structures on the learned potential PET-OMat-S v1.0.0 (51 atoms): 138 s on 8 vCPUs (Intel Xeon).", "r²SCAN+rVV10 points of a first look at a cluster, in the DFT code, 10 runs (51 atoms): 54 to 311 s each on 8 vCPUs (AMD EPYC, AMD EPYC 9755, Intel Xeon).", "r²SCAN+rVV10 points of a first look at a cluster (first steps chosen on PET-MAD-S v1.6.0, corrected to them), in the DFT code, 5 runs (51 atoms): 82 to 233 s each on 8 vCPUs (AMD EPYC, AMD EPYC 9755, Intel Xeon).", "r²SCAN+rVV10 points of a first look at a cluster (first steps chosen on PET-OMat-S v1.0.0, corrected to them), in the DFT code, 3 runs (51 atoms): 74 to 649 s each on 8 vCPUs (AMD EPYC, Intel Xeon).", "r²SCAN+rVV10 points that relax a cluster (first steps chosen on PET-MAD-S v1.6.0, corrected to them), in the DFT code, 2 runs (51 atoms): 231 to 250 s each on 8 vCPUs (AMD EPYC 9755, Intel Xeon).", "r²SCAN+rVV10 points that relax a cluster, in the DFT code, 2 runs (51 atoms): 40 to 56 s each on 8 vCPUs (Intel Xeon).", "r²SCAN+rVV10 points that relax a cluster (first steps chosen on PET-OMat-S v1.0.0, corrected to them), in the DFT code (51 atoms): 290 s on 8 vCPUs (Intel Xeon).", "r²SCAN+rVV10 points that relax a cluster, with the search for lower states, in the DFT code, 2 runs (51 atoms): 1,733 to 2,121 s each on 16 vCPUs (AMD EPYC 9755, Intel Xeon).", "r²SCAN+rVV10 points that relax a cluster, with the search for lower states (first steps chosen on PET-MAD-S v1.6.0, corrected to them), in the DFT code (51 atoms): 646 s on 16 vCPUs (AMD EPYC).", "PBEsol points that relax a cluster, with the search for lower states, in the DFT code, 2 runs (51 atoms): 112 to 130 s each on 16 vCPUs (AMD EPYC).", "rev-vdW-DF2 points that relax a cluster, with the search for lower states, in the DFT code, 2 runs (51 atoms): 294 to 395 s each on 16 vCPUs (Intel Xeon).", "r²SCAN+rVV10 single points of a cluster lifted off its slab, with the search for lower states, in the DFT code, 2 runs (3 atoms): 226 to 247 s each on 8 vCPUs (Intel Xeon)."]}